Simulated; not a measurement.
{"material": "F-43m GaN(110) on P4mm BaTiO₃(110)", "family": "junctions of semiconductors and insulators", "design": {"substrate": "BaTiO3", "film": "GaN F-43m", "fit": 1}, "method": "One abrupt interface between two stoichiometric slabs in vacuum, at 0 K, with the film strained to the substrate. Indices are on the axes of each space group's standard setting. Each crystal was relaxed beforehand in r²SCAN+rVV10 in VASP. The learned potential PET-MAD ranked its faces and endings, and with D3 chose the arrangement, and but for magnetic metals and some other magnets set the film's thinning and inner displacements and each slab's far face, which DFT holds as they are. r²SCAN+rVV10 in our DFT code (PAW, 480 eV, dipole correction) relaxed up to 6 Å on each side of the interface, and the same atoms of each slab alone, for up to three pairs of endings. The values are those of the pair with the highest work of separation less the cost of its two cuts, which is the potential's less what the bare slabs gain in DFT. Band edges are those of the unstrained bulk crystals in HSE06, plus any spin–orbit shift from r²SCAN in VASP, lined up by the atoms' potentials in each slab's middle, and followed to the interface along any field there.", "check_against_measurements": {"summary": "The valence offsets were compared with published measurements on 103 pairs, whatever face was measured, and the conduction offsets on 40, many of them derived from measured gaps. They were 0.91 and 0.93 eV off (root mean square). Half of the valence offsets were within 0.38 eV, but 19 missed by over 1 eV, and the worst by 3.9 eV. Sorted afterwards, those with a face that is said to be made neutral by a partly filled plane, or with a warning of a field, did no better than predicting no change, and those with a gap of over 6 eV were about 1.2 eV off. The work and the dipole are unchecked. About a fifth of the library was added after this comparison: most of its magnets, ordered alloys and semimetals, every crystal of over 24 atoms, and those with Pr, Nd or a noble gas.", "properties": {"valence offset": {"bar": "missed, with a mean error in a change of 0.92 eV, against a bar of 0.35 and 1.76 for predicting no change", "least_change_taken_as_resolved": "0.95 eV"}, "conduction offset": {"bar": "missed, with a mean error in a change of 0.70 eV, against a bar of 0.35 and 1.42 for predicting no change", "least_change_taken_as_resolved": "0.95 eV"}}}, "known_limit": "Our DFT code often warns that a k-mesh, which is shifted off Γ, lacks the crystal's symmetry. For 107 bulk crystals with that warning, the HSE06 gaps were within 0.1 eV of VASP's. Its effect on the slabs is untested.", "warnings": ["Nothing tests how far the two crystals would react in time, or whether this interface could be grown. Other faces, endings or oxygen contents can give very different values."], "caution": "Some of these results are doubtful; see the notes after them.", "substrate": {"formula": "BaTiO3", "space_group": "P4mm", "lattice_lengths_A": [3.976, 3.976, 4.038], "face": "(110)", "cells_in_the_ending": 1, "outer_planes_before_relaxing": "O, BaTiO at 1.4 Å, O₂ at 2.8 Å (the cut goes through a plane of O₂, and leaves it partly filled, with O)", "on_the_relaxed_bare_face": "each element's outermost atom lies at a depth of 0.0 Å for O, 1.0 Å for Ba and 1.2 Å for Ti", "hse06_gap_eV": 3.28, "r2scan_rvv10_gap_without_spin_orbit_coupling_eV": 2.21, "spin_orbit_coupling_included": true, "bare_ionisation_energy_eV": 6.91, "bare_electron_affinity_eV": 3.62}, "film": {"formula": "GaN", "space_group": "F-43m", "lattice_lengths_A": [4.497, 4.497, 4.497], "face": "(110)", "cells_in_the_ending": 1, "outer_planes_before_relaxing": "GaN, GaN at 1.6 Å", "on_the_relaxed_bare_face": "each element's outermost atom lies at a depth of 0.0 Å for N and 0.2 Å for Ga", "note": "The lattice lengths are the unstrained crystal's, and the bare levels the strained film's.", "hse06_gap_eV": 3.0, "r2scan_rvv10_gap_without_spin_orbit_coupling_eV": 2.14, "spin_orbit_coupling_included": true, "bare_ionisation_energy_eV": 6.69, "bare_electron_affinity_eV": 3.69}, "fit": "3 cells of GaN(110) on 2 of BaTiO₃(110), with [1-1-2] along [1-10], in 45.4 Å² and 142 atoms; the film is strained by +3.7% and +2.1% in the plane and −1.2% along its normal", "values": {"valence_offset_eV": 1.63, "conduction_offset_eV": 1.35, "work_of_separation_J_per_m2": 1.31, "shortest_distance_across_A": 1.91, "interface_dipole_eV": 1.42, "alignment": "staggered (type II), with the lower conduction edge in BaTiO₃ and the higher valence edge in GaN"}, "standard_errors": {}, "definitions": {"valence_offset_eV": "The film's valence edge less the substrate's.", "conduction_offset_eV": "The film's conduction edge less the substrate's.", "work_of_separation_J_per_m2": "The energy to part the interface into two relaxed slabs, with the film still strained.", "shortest_distance_across_A": "The shortest distance between an atom of the substrate and one of the film.", "interface_dipole_eV": "How far joining raises the film's levels against the substrate's, from where a common vacuum level puts them."}, "search": ["the learned potential PET-MAD, with D3's dispersion, relaxed 32 placings, and has a work of separation of 1.34 J/m² for this one", "BaTiO₃ ends, before relaxing and in one cell of its face, in O, BaTiO at 1.4 Å, O₂ at 2.8 Å (the cut goes through a plane of O₂, and leaves it partly filled, with O)", "GaN ends, before relaxing and in one cell of its face, in GaN, GaN at 1.6 Å"], "other_endings": [], "bonding": "shortest distance across 1.91 Å (Ga–O, the film's atom first); contacts within 1.17 times their covalent radii and 0.7 Å of both atoms' shortest: Ga–O 4.4 per nm² at 1.91–1.92 Å, N–Ba 4.4 per nm² at 2.76–2.92 Å, Ga–Ba 2.2 per nm² at 3.28 Å", "structure": {"cell_A": [[0.0, 5.623, 0.0], [-8.076, 0.0, 0.0], [0.0, 0.0, 51.2]], "symbols": "O Ba Ti O O O Ba Ti O O O Ba Ti O O O Ba Ti O O O Ba Ti O O O Ba Ti O O O Ba Ti O O O Ba Ti O O O Ba Ti O O O Ba Ti O O O Ba Ti O O O Ba Ti O O O Ba Ti O O O Ba Ti O O Ga N Ga N Ga N Ga N Ga N Ga N Ga N Ga N Ga N Ga N Ga N Ga N Ga N Ga N Ga N Ga N Ga N Ga N Ga N Ga N Ga N Ga N Ga N Ga N Ga N Ga N Ga N Ga N Ga N Ga N Ga N Ga N Ga N Ga N Ga N Ga N", "substrate_atoms": 70, "positions_from_the_learned_potential_A": [[-2.06, 1.4, 6.6], [-4.04, 5.62, 7.62], [-1.98, 2.59, 7.86], [-0.07, 2.93, 7.78], [-2.08, 4.35, 9.11], [-2.05, 1.46, 9.27], [-4.02, 2.79, 10.62], [-1.93, 5.54, 10.58], [-0.09, 5.61, 10.57], [-2.06, 1.41, 12.0], [-2.06, 4.22, 12.0], [-4.03, 0.0, 13.41], [-1.95, 2.81, 13.41], [-0.08, 2.81, 13.41], [-2.06, 4.22, 14.81], [-2.06, 1.41, 14.81], [-4.03, 2.81, 16.22], [-1.95, 0.0, 16.22], [-0.08, 0.0, 16.22], [-2.06, 1.41, 17.62], [-2.06, 4.22, 17.62], [-4.03, 0.0, 19.03], [-1.95, 2.81, 19.03], [-0.08, 2.81, 19.03], [-2.05, 4.25, 20.47], [-2.07, 1.45, 20.4], [-3.99, 2.83, 21.8], [-1.92, 5.58, 21.91], [-0.07, 0.02, 21.89], [-2.13, 1.52, 23.15], [-2.13, 4.38, 23.3], [-4.03, 0.02, 24.68], [-1.95, 2.6, 24.67], [-0.22, 2.93, 24.47], [-1.94, 1.0, 25.66], [-6.1, 1.4, 6.6], [-0.0, 5.62, 7.62], [-6.02, 2.59, 7.86], [-4.11, 2.93, 7.78], [-6.12, 4.35, 9.11], [-6.09, 1.46, 9.27], [-8.06, 2.79, 10.62], [-5.97, 5.54, 10.58], [-4.13, 5.61, 10.57], [-6.1, 1.41, 12.0], [-6.1, 4.22, 12.0], [-8.06, 0.0, 13.41], [-5.99, 2.81, 13.41], [-4.12, 2.81, 13.41], [-6.1, 4.22, 14.81], [-6.1, 1.41, 14.81], [-8.06, 2.81, 16.22], [-5.99, 0.0, 16.22], [-4.12, 0.0, 16.22], [-6.1, 1.41, 17.62], [-6.1, 4.22, 17.62], [-8.06, 0.0, 19.03], [-5.99, 2.81, 19.03], [-4.12, 2.81, 19.03], [-6.11, 4.22, 20.48], [-6.11, 1.42, 20.47], [-0.02, 2.81, 21.84], [-5.99, 5.6, 21.8], [-4.17, 0.02, 21.85], [-6.06, 1.38, 23.33], [-6.09, 4.27, 23.35], [-7.9, 5.6, 24.94], [-5.91, 2.76, 24.5], [-4.06, 2.9, 24.73], [-6.51, 2.2, 26.08], [-7.69, 0.37, 44.39], [-6.83, 2.0, 44.6], [-7.56, 3.01, 43.11], [-6.85, 4.84, 43.08], [-7.55, 0.19, 41.47], [-1.48, 0.18, 41.5], [-7.55, 2.99, 39.93], [-6.85, 4.85, 39.93], [-7.55, 0.18, 38.36], [-1.47, 0.17, 38.36], [-4.85, 4.87, 36.79], [-6.85, 4.85, 36.79], [-7.55, 0.18, 35.22], [-6.85, 2.04, 35.22], [-7.55, 2.99, 33.65], [-6.85, 4.85, 33.65], [-7.55, 0.18, 32.07], [-1.47, 0.17, 32.07], [-7.55, 3.0, 30.52], [-6.85, 4.85, 30.51], [-7.57, 0.19, 28.92], [-1.46, 0.2, 28.92], [-7.57, 3.02, 27.44], [-6.84, 4.81, 27.4], [-5.0, 2.24, 44.39], [-4.14, 3.88, 44.6], [-4.87, 4.88, 43.11], [-4.16, 1.09, 43.08], [-4.86, 2.06, 41.47], [-6.86, 2.05, 41.5], [-4.85, 4.87, 39.93], [-4.16, 1.11, 39.93], [-4.85, 2.06, 38.36], [-6.85, 2.04, 38.36], [-2.16, 1.12, 36.79], [-4.16, 1.11, 36.79], [-4.85, 2.06, 35.22], [-4.16, 3.92, 35.22], [-4.85, 4.87, 33.65], [-4.16, 1.11, 33.65], [-4.86, 2.05, 32.08], [-6.86, 2.04, 32.09], [-4.85, 4.86, 30.58], [-4.17, 1.09, 30.54], [-4.89, 2.02, 28.92], [-6.87, 2.03, 28.97], [-5.02, 4.99, 27.77], [-4.14, 0.97, 27.49], [-2.3, 4.11, 44.39], [-1.45, 0.13, 44.6], [-2.18, 1.14, 43.11], [-1.46, 2.97, 43.08], [-2.17, 3.94, 41.47], [-4.17, 3.92, 41.5], [-2.16, 1.12, 39.93], [-1.47, 2.98, 39.93], [-2.16, 3.93, 38.36], [-4.16, 3.92, 38.36], [-7.55, 2.99, 36.79], [-1.47, 2.98, 36.79], [-2.16, 3.93, 35.22], [-1.47, 0.17, 35.22], [-2.16, 1.12, 33.65], [-1.47, 2.98, 33.65], [-2.15, 3.93, 32.06], [-4.15, 3.9, 32.1], [-2.17, 1.13, 30.51], [-1.48, 3.0, 30.48], [-2.14, 3.97, 28.85], [-4.14, 3.84, 28.99], [-2.26, 1.3, 27.5], [-1.45, 3.05, 27.3]], "relaxed_positions_A": [[-2.06, 1.4, 6.6], [-4.04, 5.62, 7.62], [-1.98, 2.59, 7.86], [-0.07, 2.93, 7.78], [-2.08, 4.35, 9.11], [-2.05, 1.46, 9.27], [-4.02, 2.79, 10.62], [-1.93, 5.54, 10.58], [-0.09, 5.61, 10.57], [-2.06, 1.41, 12.0], [-2.06, 4.22, 12.0], [-4.03, 0.0, 13.41], [-1.95, 2.81, 13.41], [-0.08, 2.81, 13.41], [-2.06, 4.22, 14.81], [-2.06, 1.41, 14.81], [-4.03, 2.81, 16.22], [-1.95, 0.0, 16.22], [-0.08, 0.0, 16.22], [-2.06, 1.41, 17.62], [-2.06, 4.22, 17.62], [-4.03, 0.0, 19.03], [-1.95, 2.81, 19.03], [-0.08, 2.81, 19.03], [-2.06, 4.25, 20.46], [-2.07, 1.45, 20.39], [-3.99, 2.83, 21.81], [-1.92, 5.58, 21.91], [-0.07, 0.02, 21.88], [-2.13, 1.51, 23.13], [-2.12, 4.37, 23.31], [-4.04, 0.01, 24.7], [-1.94, 2.6, 24.65], [-0.21, 2.91, 24.45], [-1.94, 1.0, 25.64], [-6.1, 1.4, 6.6], [-0.0, 5.62, 7.62], [-6.02, 2.59, 7.86], [-4.11, 2.93, 7.78], [-6.12, 4.35, 9.11], [-6.09, 1.46, 9.27], [-8.06, 2.79, 10.62], [-5.97, 5.54, 10.58], [-4.13, 5.61, 10.57], [-6.1, 1.41, 12.0], [-6.1, 4.22, 12.0], [-8.06, 0.0, 13.41], [-5.99, 2.81, 13.41], [-4.12, 2.81, 13.41], [-6.1, 4.22, 14.81], [-6.1, 1.41, 14.81], [-8.06, 2.81, 16.22], [-5.99, 0.0, 16.22], [-4.12, 0.0, 16.22], [-6.1, 1.41, 17.62], [-6.1, 4.22, 17.62], [-8.06, 0.0, 19.03], [-5.99, 2.81, 19.03], [-4.12, 2.81, 19.03], [-6.11, 4.22, 20.46], [-6.11, 1.42, 20.46], [-0.03, 2.8, 21.83], [-5.99, 5.6, 21.81], [-4.17, 0.01, 21.83], [-6.06, 1.36, 23.32], [-6.09, 4.27, 23.32], [-7.9, 5.59, 24.94], [-5.93, 2.75, 24.49], [-4.07, 2.89, 24.7], [-6.51, 2.18, 26.06], [-7.68, 0.37, 44.38], [-6.82, 2.0, 44.59], [-7.55, 3.01, 43.1], [-6.84, 4.85, 43.06], [-7.55, 0.19, 41.46], [-1.47, 0.18, 41.48], [-7.54, 3.0, 39.92], [-6.85, 4.86, 39.92], [-7.54, 0.18, 38.34], [-1.46, 0.17, 38.34], [-4.85, 4.87, 36.77], [-6.85, 4.86, 36.77], [-7.54, 0.18, 35.2], [-6.85, 2.04, 35.2], [-7.54, 3.0, 33.63], [-6.85, 4.86, 33.63], [-7.54, 0.19, 32.06], [-1.46, 0.18, 32.06], [-7.55, 3.0, 30.51], [-6.84, 4.86, 30.5], [-7.56, 0.2, 28.9], [-1.45, 0.21, 28.89], [-7.57, 3.03, 27.43], [-6.83, 4.82, 27.37], [-4.99, 2.24, 44.38], [-4.13, 3.88, 44.59], [-4.86, 4.89, 43.1], [-4.15, 1.1, 43.06], [-4.85, 2.07, 41.46], [-6.85, 2.05, 41.48], [-4.85, 4.87, 39.92], [-4.16, 1.11, 39.92], [-4.85, 2.06, 38.34], [-6.85, 2.04, 38.34], [-2.15, 1.12, 36.77], [-4.16, 1.11, 36.77], [-4.85, 2.06, 35.2], [-4.16, 3.92, 35.2], [-4.85, 4.87, 33.63], [-4.16, 1.11, 33.63], [-4.85, 2.05, 32.07], [-6.85, 2.05, 32.07], [-4.84, 4.86, 30.57], [-4.16, 1.09, 30.52], [-4.88, 2.03, 28.91], [-6.86, 2.03, 28.96], [-5.01, 5.01, 27.78], [-4.14, 1.0, 27.45], [-2.3, 4.12, 44.38], [-1.44, 0.13, 44.59], [-2.17, 1.14, 43.1], [-1.46, 2.97, 43.06], [-2.16, 3.94, 41.46], [-4.16, 3.93, 41.48], [-2.15, 1.12, 39.92], [-1.46, 2.98, 39.92], [-2.15, 3.93, 38.34], [-4.16, 3.92, 38.34], [-7.54, 3.0, 36.77], [-1.46, 2.98, 36.77], [-2.15, 3.93, 35.2], [-1.46, 0.17, 35.2], [-2.15, 1.12, 33.63], [-1.46, 2.98, 33.63], [-2.14, 3.94, 32.05], [-4.14, 3.9, 32.09], [-2.16, 1.14, 30.5], [-1.47, 3.01, 30.47], [-2.12, 3.98, 28.84], [-4.13, 3.85, 28.97], [-2.26, 1.32, 27.49], [-1.45, 3.07, 27.27]], "largest_force_eV_per_A": 0.016}, "notes_on_the_results": {"warnings": ["BaTiO₃'s bare levels, and so the dipole, are those of its partly filled plane, and may be far from a real surface's. So may the line-up, where the crystals hardly bond."]}, "run_times": ["structure search with the learned potential PET-MAD and D3 (142 atoms): 270 s on 16 vCPUs (Intel Xeon).", "r²SCAN+rVV10 potentials and edges of a bulk crystal in our DFT code, 2 runs (2 to 5 atoms): 6 to 7 s each on 16 vCPUs (AMD EPYC, Intel Xeon).", "HSE06 band edges of a bulk crystal in our DFT code, 2 runs (2 to 5 atoms): 4 to 14 s each on 16 vCPUs (AMD EPYC, Intel Xeon).", "r²SCAN+rVV10 relaxation of a slab in our DFT code, 3 runs (70 to 142 atoms): 32 to 376 s each on 16 vCPUs (AMD EPYC).", "r²SCAN+rVV10 single point of a slab in our DFT code, 3 runs (70 to 142 atoms): 24 to 198 s each on 16 vCPUs (AMD EPYC)."]}